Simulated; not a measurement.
{"series": "Adsorption of H2S on NHx-ended silicon nitride", "what_changes": "its form and face", "about": "These values are gathered from the members' own records, and the series may have further members that aren't given here. A pair of members is compared in the methods that have both. The methods disagree on it if two put it in opposite orders, each by more than any stated margin, and it's otherwise too close to tell if one is within that margin. Signs are counted likewise. A percentage is null where the mean size is within the margin. Agreement between methods doesn't show that they're right.", "quantities": [{"quantity": "adsorption energy, in eV", "methods_and_checks": ["Plane-wave PAW DFT, with one adsorbate in a periodic slab's cell. A learned potential proposed the poses, r²SCAN+rVV10 relaxed the best, and the other functionals took its lowest structure, which they relaxed again on metals and left as it was elsewhere, so another form may be lower in them. Each value is for the lowest structure found in which the adsorbate stays whole, counted from the clean slab and the free adsorbate, and is negative for binding. A member that reacted in every start, or in effect in its lowest structure, is missing. Reactions weren't searched for and no barrier was calculated, so a member with no remark on a lower product may be only metastable too. Members can also differ in their cell, as each one's coverage shows, and unlike surfaces in their slab's thickness and in how fully they're ended."], "members": [{"member": "β-Si₃N₄(0001) with 6.0 NH₂ and 6.0 NH per nm²", "note": "0.7 per nm²; hydrogen-bonded; its class is unchecked against measurements", "r²SCAN+rVV10": -0.32, "rev-vdW-DF2": -0.28, "RPBE-D3": -0.33, "HSE06-D3": -0.36, "ωB97M-V": -0.28}, {"member": "β-Si₃N₄(10-10) with 4.5 NH₂ and 4.5 NH per nm²", "note": "0.8 per nm²; hydrogen-bonded; its class is unchecked against measurements", "r²SCAN+rVV10": -0.44, "rev-vdW-DF2": -0.44, "RPBE-D3": -0.47, "HSE06-D3": -0.52, "ωB97M-V": -0.38}, {"member": "amorphous Si₃N₄ with 4.3 NH₂ and 4.3 NH per nm²", "note": "0.9 per nm²; hydrogen-bonded; counted from a metastable form of the clean slab; its class is unchecked against measurements", "r²SCAN+rVV10": -0.53, "rev-vdW-DF2": -0.49, "RPBE-D3": -0.54, "HSE06-D3": -0.61, "ωB97M-V": -0.45}], "agreement": {"margin": 0.05, "all methods": {"on_each_member's_sign": {"agree": 3, "disagree": 0}, "on_each_pair's_order": {"agree": 2, "disagree": 0, "too_close_to_tell": 1}}, "rev-vdW-DF2 against r²SCAN+rVV10": {"on_each_member's_sign": {"agree": 3, "disagree": 0}, "on_each_pair's_order": {"agree": 2, "disagree": 0, "too_close_to_tell": 1}, "mean_difference": 0.0267, "mean_absolute_difference_as_percent_of_the_mean_size": 6.2, "mean_absolute_difference_in_changes_between_members_as_percent_of_their_mean_size": 19.0}, "RPBE-D3 against r²SCAN+rVV10": {"on_each_member's_sign": {"agree": 3, "disagree": 0}, "on_each_pair's_order": {"agree": 3, "disagree": 0}, "mean_difference": -0.0167, "mean_absolute_difference_as_percent_of_the_mean_size": 3.9, "mean_absolute_difference_in_changes_between_members_as_percent_of_their_mean_size": 9.5}, "HSE06-D3 against r²SCAN+rVV10": {"on_each_member's_sign": {"agree": 3, "disagree": 0}, "on_each_pair's_order": {"agree": 3, "disagree": 0}, "mean_difference": -0.0667, "mean_absolute_difference_as_percent_of_the_mean_size": 15.5, "mean_absolute_difference_in_changes_between_members_as_percent_of_their_mean_size": 19.0}, "ωB97M-V against r²SCAN+rVV10": {"on_each_member's_sign": {"agree": 3, "disagree": 0}, "on_each_pair's_order": {"agree": 3, "disagree": 0}, "mean_difference": 0.06, "mean_absolute_difference_as_percent_of_the_mean_size": 14.0, "mean_absolute_difference_in_changes_between_members_as_percent_of_their_mean_size": 19.0}}}]}